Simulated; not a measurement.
{"property": "migration barrier, by several methods", "host": "Si", "host_structure": "diamond-cubic", "defect": "interstitial O", "charge": 0, "unpaired_electrons": 0, "definition": "The highest point of the lowest path that was found on which the guest can travel without end in at least one direction, counted from the defect's lowest form (a form is a relaxed local minimum), at a fixed charge and spin. As for diffusion in equilibrium, the path needn't pass through that form, though a guest that starts there has to get out of it first. The guest may take a host atom's site while that atom stays beside it (within 3.3 Å for the lowest form, unless the path has a lower one, and about 4.7 Å on the way, or 0.3 Å more in the larger cell). It leaves out the energy to form the defect, and any trapping at others. That path is r²SCAN's, for travel in all three dimensions. A rough first look in r²SCAN tried the charges +2, 0 and −2, and set aside +2 and −2, for which it had no lowest form that held its carriers. This one was taken as the only one left. It needn't be the stable one at a given Fermi level.", "in_every_method": "The structures are r²SCAN's, in fixed supercells on the host's r²SCAN lattice, and the other methods' values are at those. A method shares the doubts of those that it builds on. There is no zero-point, thermal or spin–orbit term, and the two functionals have no added dispersion term. The values are for supercells with no spin polarisation, and a state with opposite moments on two parts of the defect can be lower.", "check_against_measurements": "The measured barriers were of guests and vacancies, mostly in silicon, all under 2.1 eV, and none of a halogen. RPA+ and CCSD(T) came no nearer than r²SCAN. The search can miss a lower form or path, which no later method would mend, and a measured barrier can include trapping or be along a harder direction.", "methods": [{"method": "r²SCAN", "program": "dft", "how": "Plane-wave PAW DFT, on the host's r²SCAN lattice, with the supercell fixed and all atoms free. Forms were relaxed from many starts and joined by climbing-image elastic bands, in r²SCAN at 420 eV, in 64 sites with 2×2×2 k-points. The search then went on from its low forms and hops in 216 sites with one mean-value k-point. In all it took 94 relaxations and 79 bands in r²SCAN. r²SCAN's barrier is from single points on the deciding structures, at 520 eV with 2×2×2 k-points. Those runs were made earlier, and aren't among the times below.", "known_error": "It missed 20 measured barriers in covalent semiconductors by 0.11 eV on average (at worst 0.75 too low).", "doubts": ["Some of these results are doubtful; see the notes after them."], "barrier_eV": 2.62, "notes_on_the_results": {"doubts": ["At the highest saddle the closed shell isn't the lowest electronic state. With opposite spins free to part, and no net moment, a single point is lower in r²SCAN by 0.04 eV; in HSE06, on r²SCAN's structure in the smaller cell, by 0.16 eV; in HSE06, at its own highest saddle in the smaller cell, by 0.05 eV. The barrier as calculated is the closed shell's, and so may be too high. That was in the earlier runs, in which HSE06 also relaxed the structures."]}}, {"method": "HSE06", "program": "dft", "how": "r²SCAN's value, plus the change from r²SCAN to HSE06 in self-consistent single points, in 64 sites at 520 eV with 2×2×2 k-points.", "known_error": "It missed 20 measured barriers in covalent semiconductors by 0.14 eV on average (at worst 0.76 too low).", "doubts": ["Some of these results are doubtful; see the notes after them."], "barrier_eV": 2.87, "notes_on_the_results": {"doubts": ["In earlier runs, with structures that HSE06 relaxed itself, its barrier was 2.77 eV, so r²SCAN's may not suit this or the later methods."]}}, {"method": "RPA+ on r²SCAN's orbitals", "program": "dft", "how": "r²SCAN's value, plus the change from r²SCAN to exact exchange with random-phase correlation and a local short-range correction, evaluated once on r²SCAN's orbitals. That is for the whole cell of 64 sites at 500 eV, without the cores' correlation, at the one k-point (½, ½, 0).", "known_error": "It missed 19 measured barriers in covalent semiconductors by 0.11 eV on average (at worst 0.78 too low). Another k-point moved its change by up to 0.24 eV in a test with a small gap, and by 0.03 or less in four others.", "doubts": ["Some of these results are doubtful; see the notes after them."], "barrier_eV": 2.6, "each_run_with_its_scf": ["13.1 minutes on 32 vCPUs, with 13 GiB", "6.5 minutes on 32 vCPUs, with 13 GiB"], "notes_on_the_results": {"doubts": ["r²SCAN's gap at that k-point is only 0.43 eV in one structure, and the RPA is unsure at small gaps."]}}, {"method": "RPA+ on HSE06's orbitals", "program": "dft", "how": "HSE06's value, plus the change from HSE06 to exact exchange with random-phase correlation and a local short-range correction, evaluated once on HSE06's orbitals. That is for the whole cell of 64 sites at 500 eV, without the cores' correlation, at the one k-point (½, ½, 0).", "known_error": "It missed 20 measured barriers in covalent semiconductors by 0.11 eV on average (at worst 0.77 too low). Other k-points moved its change by up to 0.05 eV in five hops in Si and Ge.", "doubts": ["Some of these results are doubtful; see the notes after them."], "barrier_eV": 2.73, "each_run_with_its_scf": ["26.8 minutes on 32 vCPUs, with 17 GiB", "24.9 minutes on 32 vCPUs, with 17 GiB"], "notes_on_the_results": {"doubts": ["The program warned of gap_may_close, as given below."]}}, {"method": "CCSD(T) embedded in RPA+", "program": "dft", "how": "The value in RPA+ on HSE06's orbitals, plus the change when coupled cluster with singles, doubles and perturbative triples replaces it for 62 electrons on and around 1 O and 9 Si, in the same cell and at the same k-point. It keeps about 8 to 11 virtual natural orbitals for each occupied one, with an MP2 correction for more. The rest of the crystal stays in RPA+.", "known_error": "It missed 20 measured barriers in covalent semiconductors by 0.11 eV on average (at worst 0.73 too low). A larger region or more virtual orbitals moved it by up to 0.03 eV in five simple closed-shell hops.", "doubts": ["Some of these results are doubtful; see the notes after them."], "barrier_eV": 2.67, "each_run_with_its_scf_and_rpa": ["44.6 minutes on 32 vCPUs, with 38 GiB", "72.4 minutes on 32 vCPUs, with 39 GiB"], "notes_on_the_results": {"doubts": ["The program warned of gap_may_close, as given below."]}}], "warnings_in_those_runs": {"gap_may_close": "In an SCF for embedding: The band gap may be spurious or overestimated because this calculation uses exact exchange with too few k-points.", "correlation_precision": "With these settings, the correlated method runs partly below double precision."}, "structures": {"about": "r²SCAN's places in the smaller cell, in Å, of the atoms near the change, at the minimum and then at the saddle, where like atoms are paired by nearness. The saddle needn't lie beside the minimum, so the arrows needn't show a single hop, and an atom's periodic image may be nearer to the guest than the place that is shown. A star marks CCSD(T)'s region.", "unit_cell_ang": [[5.444, 0.0, 0.0], [0.0, 5.444, 0.0], [0.0, 0.0, 5.444]], "supercell_ang": [[0.0, -10.888, 0.0], [-10.888, 0.0, 0.0], [0.0, 0.0, -10.888]], "atoms": ["O* 0.00 0.00 0.00 → 0.51 -0.31 0.57", "Si* 0.76 1.16 0.82 → 0.51 1.39 0.57", "Si* -1.07 -0.66 -1.01 → -0.82 -0.52 -0.76", "Si* 2.01 -0.34 2.07 → 1.84 -0.52 1.90", "Si* 0.46 -1.87 -2.28 → 0.52 -1.79 -2.19", "Si* -2.33 -1.86 0.53 → -2.25 -1.79 0.58", "Si* 3.21 -1.73 0.58 → 3.26 -1.79 0.56", "Si* 0.52 -1.73 3.28 → 0.50 -1.79 3.33", "Si* 1.93 2.40 -0.77 → 1.94 2.44 -0.86", "Si* -0.84 2.39 1.99 → -0.92 2.44 2.00", "Si -2.26 0.96 -2.19 → -2.15 0.95 -2.09"]}, "run_times": ["r²SCAN single point, in the DFT code, 2 runs (65 atoms): 9 to 14 s each on 16 vCPUs (AMD EPYC).", "HSE06 single point, in the DFT code, 2 runs (65 atoms): 45 to 194 s each on 16 vCPUs (AMD EPYC).", "RPA+ single point, in the DFT code, 4 runs (65 atoms): 394 to 1,607 s each on 32 vCPUs (Intel Xeon).", "CCSD(T) within RPA+ single point, in the DFT code, 2 runs (65 atoms): 2,680 to 4,349 s each on 32 vCPUs (Intel Xeon)."]}